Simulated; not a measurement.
{"material": "P4/nmm BaZrN₂(001) on P4₂/mnm TiO₂(100)", "family": "junctions of semiconductors and insulators", "design": {"substrate": "TiO2", "film": "BaZrN2", "fit": 1}, "method": "One abrupt interface between two stoichiometric slabs in vacuum, at 0 K, with the film strained to the substrate. Indices are on the axes of each space group's standard setting. Each crystal was relaxed beforehand in r²SCAN+rVV10 in VASP. The learned potential PET-MAD ranked its faces and endings, and with D3 chose the arrangement, and but for magnetic metals and some other magnets set the film's thinning and inner displacements and each slab's far face, which DFT holds as they are. r²SCAN+rVV10 in our DFT code (PAW, 480 eV, dipole correction) relaxed up to 6 Å on each side of the interface, and the same atoms of each slab alone, for up to three pairs of endings. The values are those of the pair with the highest work of separation less the cost of its two cuts, which is the potential's less what the bare slabs gain in DFT. Band edges are those of the unstrained bulk crystals in HSE06, plus any spin–orbit shift from r²SCAN in VASP, lined up by the atoms' potentials in each slab's middle, and followed to the interface along any field there.", "check_against_measurements": {"summary": "The valence offsets were compared with published measurements on 103 pairs, whatever face was measured, and the conduction offsets on 40, many of them derived from measured gaps. They were 0.91 and 0.93 eV off (root mean square). Half of the valence offsets were within 0.38 eV, but 19 missed by over 1 eV, and the worst by 3.9 eV. Sorted afterwards, those with a face that is said to be made neutral by a partly filled plane, or with a warning of a field, did no better than predicting no change, and those with a gap of over 6 eV were about 1.2 eV off. The work and the dipole are unchecked. About a fifth of the library was added after this comparison: most of its magnets, ordered alloys and semimetals, every crystal of over 24 atoms, and those with Pr, Nd or a noble gas.", "properties": {"valence offset": {"bar": "missed, with a mean error in a change of 0.92 eV, against a bar of 0.35 and 1.76 for predicting no change", "least_change_taken_as_resolved": "0.95 eV"}, "conduction offset": {"bar": "missed, with a mean error in a change of 0.70 eV, against a bar of 0.35 and 1.42 for predicting no change", "least_change_taken_as_resolved": "0.95 eV"}}}, "warnings": ["Nothing tests how far the two crystals would react in time, or whether this interface could be grown. Other faces, endings or oxygen contents can give very different values."], "caution": "Some of these results are doubtful; see the notes after them.", "substrate": {"formula": "TiO2", "space_group": "P4_2/mnm", "lattice_lengths_A": [4.587, 4.587, 2.957], "face": "(100)", "cells_in_the_ending": 1, "outer_planes_before_relaxing": "O, Ti at 0.9 Å, O at 1.8 Å, O at 2.3 Å", "on_the_relaxed_bare_face": "each element's outermost atom lies at a depth of 0.0 Å for O and 1.0 Å for Ti", "hse06_gap_eV": 3.37, "r2scan_rvv10_gap_without_spin_orbit_coupling_eV": 2.21, "spin_orbit_coupling_included": false, "bare_ionisation_energy_eV": 8.38, "bare_electron_affinity_eV": 5.01}, "film": {"formula": "BaZrN2", "space_group": "P4/nmm", "lattice_lengths_A": [4.163, 4.163, 8.362], "face": "(001)", "cells_in_the_ending": 1, "outer_planes_before_relaxing": "BaN, Zr at 2.2 Å, N₂ at 2.9 Å", "on_the_relaxed_bare_face": "each element's outermost atom lies at a depth of 0.0 Å for Ba, 0.2 Å for N and 2.2 Å for Zr", "note": "The lattice lengths are the unstrained crystal's, and the bare levels the strained film's.", "hse06_gap_eV": 1.98, "r2scan_rvv10_gap_without_spin_orbit_coupling_eV": 1.43, "spin_orbit_coupling_included": true, "bare_ionisation_energy_eV": 2.92, "bare_electron_affinity_eV": 0.94}, "fit": "3 cells of BaZrN₂(001) on 4 of TiO₂(100), with [110] along [001], in 54.3 Å² and 168 atoms; the film is strained by +3.9% and +0.5% in the plane and −1.8% along its normal", "values": {"valence_offset_eV": 2.7, "conduction_offset_eV": 1.31, "work_of_separation_J_per_m2": 0.69, "shortest_distance_across_A": 2.82, "interface_dipole_eV": -2.76, "alignment": "staggered (type II), with the lower conduction edge in TiO₂ and the higher valence edge in BaZrN₂"}, "standard_errors": {"valence_offset_eV": 0.2, "conduction_offset_eV": 0.2, "interface_dipole_eV": 0.2}, "definitions": {"valence_offset_eV": "The film's valence edge less the substrate's.", "conduction_offset_eV": "The film's conduction edge less the substrate's.", "work_of_separation_J_per_m2": "The energy to part the interface into two relaxed slabs, with the film still strained.", "shortest_distance_across_A": "The shortest distance between an atom of the substrate and one of the film.", "interface_dipole_eV": "How far joining raises the film's levels against the substrate's, from where a common vacuum level puts them.", "standard_errors": "Rough allowances for tied endings, a field in a slab, charge in r²SCAN's bands or a semimetal's gap on the k-mesh. They aren't statistical, and leave out the method's own error."}, "search": ["the learned potential PET-MAD, with D3's dispersion, relaxed 32 placings, and has a work of separation of 1.19 J/m² for this one", "TiO₂ ends, before relaxing and in one cell of its face, in O, Ti at 0.9 Å, O at 1.8 Å, O at 2.3 Å", "BaZrN₂ ends, before relaxing and in one cell of its face, in BaN, Zr at 2.2 Å, N₂ at 2.9 Å"], "other_endings": [], "bonding": "shortest distance across 2.82 Å (Ba–O, the film's atom first); contacts within 1.17 times their covalent radii and 0.7 Å of both atoms' shortest: Ba–O 11.1 per nm² at 2.82–3.14 Å, Ba–Ti 1.8 per nm² at 3.62 Å", "structure": {"cell_A": [[-5.915, 0.0, 0.0], [-2.957, -9.175, 0.0], [0.0, 0.0, 56.0]], "symbols": "O Ti O O Ti O O Ti O O Ti O O Ti O O Ti O O Ti O O Ti O O Ti O O Ti O O Ti O O Ti O O Ti O O Ti O O Ti O O Ti O O Ti O O Ti O O Ti O O Ti O O Ti O O Ti O O Ti O O Ti O O Ti O O Ti O O Ti O O Ti O O Ti O O Ti O O Ti O O Ti O Ba N Zr N N Zr N Ba Ba N Zr N N Zr N Ba Ba N Zr N N Zr N Ba Ba N Zr N N Zr N Ba Ba N Zr N N Zr N Ba Ba N Zr N N Zr N Ba Ba N Zr N N Zr N Ba Ba N Zr N N Zr N Ba Ba N Zr N N Zr N Ba", "substrate_atoms": 96, "positions_from_the_learned_potential_A": [[-5.92, -2.87, 6.54], [-4.44, -2.38, 7.51], [-5.91, -1.17, 8.29], [-4.44, -3.58, 8.88], [-5.92, -4.62, 9.75], [-4.44, -0.85, 10.65], [-5.91, -3.14, 11.16], [-4.44, -2.29, 12.07], [-5.91, -1.4, 12.96], [-4.44, -3.69, 13.46], [-5.91, -4.59, 14.36], [-4.44, -0.9, 15.26], [-5.91, -3.19, 15.75], [-4.44, -2.29, 16.65], [-5.91, -1.4, 17.55], [-4.44, -3.69, 18.05], [-5.91, -4.59, 18.95], [-4.44, -0.83, 19.91], [-5.92, -3.12, 20.38], [-4.44, -2.29, 21.22], [-5.91, -1.27, 22.2], [-4.47, -3.46, 22.72], [-5.92, -4.66, 23.53], [-4.42, -0.49, 24.59], [-2.96, -2.87, 6.54], [-1.48, -2.38, 7.51], [-2.95, -1.17, 8.29], [-1.48, -3.58, 8.88], [-2.97, -4.62, 9.75], [-1.48, -0.85, 10.65], [-2.96, -3.14, 11.16], [-1.48, -2.29, 12.07], [-2.96, -1.4, 12.96], [-1.48, -3.69, 13.46], [-2.96, -4.59, 14.36], [-1.48, -0.9, 15.26], [-2.96, -3.19, 15.75], [-1.48, -2.29, 16.65], [-2.96, -1.4, 17.55], [-1.48, -3.69, 18.05], [-2.96, -4.59, 18.95], [-1.48, -0.83, 19.91], [-2.96, -3.14, 20.4], [-1.47, -2.29, 21.22], [-2.96, -1.3, 22.18], [-1.45, -3.46, 22.73], [-2.96, -4.56, 23.41], [-1.5, -0.51, 24.59], [-5.92, -7.46, 6.54], [-4.44, -6.96, 7.51], [-5.91, -5.76, 8.29], [-4.44, -8.17, 8.88], [-2.97, -0.03, 9.75], [-4.44, -5.44, 10.65], [-5.91, -7.72, 11.16], [-4.44, -6.88, 12.07], [-5.91, -5.98, 12.96], [-4.44, -8.28, 13.46], [-2.96, 0.0, 14.36], [-4.44, -5.49, 15.26], [-5.91, -7.78, 15.75], [-4.44, -6.88, 16.65], [-5.91, -5.98, 17.55], [-4.44, -8.28, 18.05], [-2.96, 0.0, 18.95], [-4.44, -5.42, 19.91], [-5.91, -7.72, 20.41], [-4.43, -6.88, 21.24], [-5.92, -5.89, 22.23], [-4.44, -8.06, 22.76], [-2.95, -0.05, 23.45], [-4.39, -5.02, 24.58], [-2.96, -7.46, 6.54], [-7.4, -6.96, 7.51], [-2.95, -5.76, 8.29], [-7.39, -8.17, 8.88], [-5.92, -0.03, 9.75], [-7.39, -5.44, 10.65], [-2.96, -7.72, 11.16], [-7.39, -6.88, 12.07], [-2.96, -5.98, 12.96], [-7.39, -8.28, 13.46], [0.0, 0.0, 14.36], [-7.39, -5.49, 15.26], [-2.96, -7.78, 15.75], [-7.39, -6.88, 16.65], [-2.96, -5.98, 17.55], [-7.39, -8.28, 18.05], [0.0, 0.0, 18.95], [-7.39, -5.42, 19.91], [-2.96, -7.72, 20.4], [-7.39, -6.88, 21.23], [-2.96, -5.87, 22.18], [-7.4, -8.06, 22.75], [-5.91, -0.03, 23.51], [-7.44, -5.02, 24.58], [-5.95, -5.67, 49.46], [-5.96, -8.74, 49.17], [-5.96, -8.74, 47.21], [-4.48, -7.21, 46.51], [-7.43, -7.21, 46.51], [-5.96, -5.68, 45.82], [-5.96, -5.68, 43.84], [-5.96, -8.73, 43.69], [-5.96, -5.67, 41.15], [-5.95, -8.73, 41.0], [-5.96, -8.73, 39.02], [-4.48, -7.21, 38.31], [-7.43, -7.2, 38.32], [-5.96, -5.68, 37.61], [-5.96, -5.68, 35.63], [-5.96, -8.73, 35.48], [-5.96, -5.67, 32.94], [-5.95, -8.73, 32.79], [-5.96, -8.74, 30.8], [-4.48, -7.21, 30.2], [-7.44, -7.21, 30.2], [-5.96, -5.7, 29.43], [-5.99, -5.91, 27.53], [-6.01, -8.58, 27.01], [-2.99, -8.73, 49.46], [-5.96, -2.63, 49.17], [-5.96, -2.62, 47.21], [-4.48, -1.09, 46.51], [-1.52, -1.09, 46.51], [-3.0, -8.74, 45.82], [-3.0, -8.74, 43.84], [-5.96, -2.61, 43.69], [-3.0, -8.73, 41.15], [-5.95, -2.62, 41.0], [-5.96, -2.62, 39.02], [-4.48, -1.09, 38.31], [-1.52, -1.09, 38.32], [-3.0, -8.73, 37.61], [-3.0, -8.74, 35.63], [-5.96, -2.61, 35.48], [-3.0, -8.73, 32.94], [-5.95, -2.62, 32.79], [-5.95, -2.63, 30.78], [-4.48, -1.09, 30.15], [-1.51, -1.09, 30.16], [-3.0, -8.72, 29.45], [-2.99, -8.76, 27.52], [-6.06, -2.12, 26.77], [-2.99, -2.61, 49.46], [-3.0, -5.69, 49.17], [-3.0, -5.68, 47.21], [-1.52, -4.15, 46.51], [-4.48, -4.15, 46.51], [-3.0, -2.62, 45.82], [-3.0, -2.62, 43.84], [-3.0, -5.67, 43.69], [-3.0, -2.61, 41.15], [-3.0, -5.68, 41.0], [-3.0, -5.67, 39.02], [-1.52, -4.15, 38.31], [-4.48, -4.15, 38.32], [-3.0, -2.62, 37.61], [-3.0, -2.62, 35.63], [-3.0, -5.67, 35.48], [-3.0, -2.61, 32.94], [-3.0, -5.68, 32.79], [-3.0, -5.66, 30.8], [-1.53, -4.15, 30.16], [-4.47, -4.15, 30.14], [-2.99, -2.61, 29.4], [-2.92, -2.62, 27.47], [-2.98, -5.48, 26.96]], "relaxed_positions_A": [[-5.92, -2.87, 6.54], [-4.44, -2.38, 7.51], [-5.91, -1.17, 8.29], [-4.44, -3.58, 8.88], [-5.92, -4.62, 9.75], [-4.44, -0.85, 10.65], [-5.91, -3.14, 11.16], [-4.44, -2.29, 12.07], [-5.91, -1.4, 12.96], [-4.44, -3.69, 13.46], [-5.91, -4.59, 14.36], [-4.44, -0.9, 15.26], [-5.91, -3.19, 15.75], [-4.44, -2.29, 16.65], [-5.91, -1.4, 17.55], [-4.44, -3.69, 18.05], [-5.91, -4.59, 18.95], [-4.44, -0.86, 19.87], [-5.92, -3.16, 20.37], [-4.44, -2.3, 21.23], [-5.92, -1.27, 22.18], [-4.47, -3.47, 22.74], [-5.92, -4.66, 23.53], [-4.43, -0.52, 24.57], [-2.96, -2.87, 6.54], [-1.48, -2.38, 7.51], [-2.95, -1.17, 8.29], [-1.48, -3.58, 8.88], [-2.97, -4.62, 9.75], [-1.48, -0.85, 10.65], [-2.96, -3.14, 11.16], [-1.48, -2.29, 12.07], [-2.96, -1.4, 12.96], [-1.48, -3.69, 13.46], [-2.96, -4.59, 14.36], [-1.48, -0.9, 15.26], [-2.96, -3.19, 15.75], [-1.48, -2.29, 16.65], [-2.96, -1.4, 17.55], [-1.48, -3.69, 18.05], [-2.96, -4.59, 18.95], [-1.48, -0.87, 19.87], [-2.96, -3.18, 20.39], [-1.47, -2.3, 21.23], [-2.96, -1.3, 22.16], [-1.45, -3.47, 22.73], [-2.96, -4.58, 23.43], [-1.49, -0.55, 24.57], [-5.92, -7.46, 6.54], [-4.44, -6.96, 7.51], [-5.91, -5.76, 8.29], [-4.44, -8.17, 8.88], [-2.97, -0.03, 9.75], [-4.44, -5.44, 10.65], [-5.91, -7.72, 11.16], [-4.44, -6.88, 12.07], [-5.91, -5.98, 12.96], [-4.44, -8.28, 13.46], [-2.96, 0.0, 14.36], [-4.44, -5.49, 15.26], [-5.91, -7.78, 15.75], [-4.44, -6.88, 16.65], [-5.91, -5.98, 17.55], [-4.44, -8.28, 18.05], [-2.96, 0.0, 18.95], [-4.44, -5.46, 19.88], [-5.91, -7.76, 20.39], [-4.44, -6.89, 21.24], [-5.92, -5.89, 22.19], [-4.44, -8.07, 22.76], [-2.96, -0.06, 23.46], [-4.4, -5.08, 24.55], [-2.96, -7.46, 6.54], [-7.4, -6.96, 7.51], [-2.95, -5.76, 8.29], [-7.39, -8.17, 8.88], [-5.92, -0.03, 9.75], [-7.39, -5.44, 10.65], [-2.96, -7.72, 11.16], [-7.39, -6.88, 12.07], [-2.96, -5.98, 12.96], [-7.39, -8.28, 13.46], [0.0, 0.0, 14.36], [-7.39, -5.49, 15.26], [-2.96, -7.78, 15.75], [-7.39, -6.88, 16.65], [-2.96, -5.98, 17.55], [-7.39, -8.28, 18.05], [0.0, 0.0, 18.95], [-7.39, -5.46, 19.87], [-2.96, -7.76, 20.39], [-7.4, -6.89, 21.24], [-2.96, -5.87, 22.16], [-7.39, -8.07, 22.75], [-5.92, -0.03, 23.51], [-7.44, -5.07, 24.55], [-5.94, -5.67, 49.43], [-5.95, -8.74, 49.14], [-5.95, -8.73, 47.17], [-4.47, -7.21, 46.47], [-7.43, -7.21, 46.47], [-5.95, -5.68, 45.78], [-5.95, -5.67, 43.8], [-5.95, -8.73, 43.65], [-5.95, -5.67, 41.11], [-5.95, -8.73, 40.96], [-5.95, -8.73, 38.98], [-4.47, -7.2, 38.28], [-7.43, -7.2, 38.28], [-5.95, -5.67, 37.57], [-5.95, -5.67, 35.59], [-5.95, -8.73, 35.44], [-5.95, -5.67, 32.9], [-5.95, -8.73, 32.75], [-5.95, -8.73, 30.77], [-4.47, -7.21, 30.14], [-7.42, -7.21, 30.14], [-5.95, -5.68, 29.39], [-5.96, -5.91, 27.46], [-6.01, -8.59, 27.02], [-2.98, -8.72, 49.43], [-5.95, -2.62, 49.14], [-5.95, -2.62, 47.17], [-4.47, -1.09, 46.47], [-1.51, -1.09, 46.47], [-2.99, -8.73, 45.78], [-2.99, -8.73, 43.8], [-5.95, -2.61, 43.65], [-2.99, -8.73, 41.11], [-5.95, -2.61, 40.96], [-5.95, -2.61, 38.98], [-4.47, -1.09, 38.28], [-1.51, -1.08, 38.28], [-2.99, -8.73, 37.57], [-2.99, -8.73, 35.59], [-5.95, -2.61, 35.44], [-2.99, -8.73, 32.9], [-5.95, -2.61, 32.75], [-5.94, -2.62, 30.74], [-4.47, -1.08, 30.09], [-1.5, -1.09, 30.1], [-3.0, -8.71, 29.4], [-2.99, -8.73, 27.45], [-6.06, -2.1, 26.73], [-2.98, -2.61, 49.43], [-2.99, -5.68, 49.14], [-2.99, -5.68, 47.17], [-1.51, -4.15, 46.47], [-4.47, -4.15, 46.47], [-2.99, -2.62, 45.78], [-2.99, -2.62, 43.8], [-2.99, -5.67, 43.65], [-2.99, -2.61, 41.11], [-2.99, -5.67, 40.96], [-2.99, -5.67, 38.98], [-1.51, -4.14, 38.28], [-4.47, -4.14, 38.28], [-2.99, -2.62, 37.57], [-2.99, -2.62, 35.59], [-2.99, -5.67, 35.44], [-2.99, -2.61, 32.9], [-2.99, -5.67, 32.75], [-2.99, -5.66, 30.76], [-1.51, -4.14, 30.1], [-4.46, -4.15, 30.08], [-2.98, -2.6, 29.34], [-2.9, -2.61, 27.39], [-3.0, -5.49, 26.96]], "largest_force_eV_per_A": 0.055}, "notes_on_the_results": {"warnings": ["The slab of TiO₂ carries a field, by which its levels are put 0.18 eV lower at the interface than in its middle. The values are less sure for that.", "In r²SCAN's narrower gaps the two crystals' bands overlap, so charge that passes between them may make the offsets too small."]}, "run_times": ["structure search with the learned potential PET-MAD and D3 (168 atoms): 254 s on 16 vCPUs (Intel Xeon).", "r²SCAN+rVV10 potentials and edges of a bulk crystal in our DFT code, 2 runs (6 to 8 atoms): 4 s each on 16 vCPUs (AMD EPYC).", "HSE06 band edges of a bulk crystal in our DFT code, 2 runs (6 to 8 atoms): 6 to 23 s each on 16 vCPUs (AMD EPYC).", "r²SCAN+rVV10 relaxation of a slab in our DFT code, 3 runs (72 to 168 atoms): 109 to 691 s each on 16 vCPUs (AMD EPYC).", "r²SCAN+rVV10 single point of a slab in our DFT code, 3 runs (72 to 168 atoms): 39 to 239 s each on 16 vCPUs (AMD EPYC, Intel Xeon)."]}